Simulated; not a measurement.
{"series": "Adsorption of AlMe2Cl on amorphous HfO₂", "what_changes": "how the surface is ended", "about": "These values are gathered from the members' own records, and the series may have further members that aren't given here. A pair of members is compared in the methods that have both. The methods disagree on it if two put it in opposite orders, each by more than any stated margin, and it's otherwise too close to tell if one is within that margin. Signs are counted likewise. A percentage is null where the mean size is within the margin. Agreement between methods doesn't show that they're right.", "quantities": [{"quantity": "adsorption energy, in eV", "methods_and_checks": ["Plane-wave PAW DFT, with one adsorbate in a periodic slab's cell. A learned potential proposed the poses, r²SCAN+rVV10 relaxed the best, and the other functionals took its lowest structure, which they relaxed again on metals and left as it was elsewhere, so another form may be lower in them. Each value is for the lowest structure found in which the adsorbate stays whole, counted from the clean slab and the free adsorbate, and is negative for binding. A member that reacted in every start, or in effect in its lowest structure, is missing. Reactions weren't searched for and no barrier was calculated, so a member with no remark on a lower product may be only metastable too. Members can also differ in their cell, as each one's coverage shows, and unlike surfaces in their slab's thickness and in how fully they're ended."], "members": [{"member": "bare amorphous HfO₂", "note": "0.8 per nm²; Cl bonded to the surface's Hf at 2.52 Å; counted from the monomer, though its vapour can be largely dimers; its class is unchecked against measurements", "r²SCAN+rVV10": -3.27, "rev-vdW-DF2": -2.89, "RPBE-D3": -2.69, "HSE06-D3": -3.41, "ωB97M-V": -3.36}, {"member": "amorphous HfO₂ with 6.7 F per nm²", "note": "0.8 per nm²; Cl bonded to the surface's Hf at 2.66 Å, reaching below the outermost atoms; counted from a metastable form of the clean slab; counted from the monomer, though its vapour can be largely dimers; its class is unchecked against measurements", "r²SCAN+rVV10": -2.03, "rev-vdW-DF2": -1.68, "RPBE-D3": -1.61, "HSE06-D3": -2.16, "ωB97M-V": -2.09}, {"member": "amorphous HfO₂ with 6.7 OH per nm²", "note": "0.8 per nm²; Al bonded to the surface's O at 1.83 Å, hydrogen-bonded; counted from the monomer, though its vapour can be largely dimers; its class is unchecked against measurements", "r²SCAN+rVV10": -2.18, "rev-vdW-DF2": -1.88, "RPBE-D3": -1.82, "HSE06-D3": -2.29, "ωB97M-V": -2.12}], "agreement": {"margin": 0.05, "all methods": {"on_each_member's_sign": {"agree": 3, "disagree": 0}, "on_each_pair's_order": {"agree": 2, "disagree": 0, "too_close_to_tell": 1}}, "rev-vdW-DF2 against r²SCAN+rVV10": {"on_each_member's_sign": {"agree": 3, "disagree": 0}, "on_each_pair's_order": {"agree": 3, "disagree": 0}, "mean_difference": 0.343, "mean_absolute_difference_as_percent_of_the_mean_size": 13.8, "mean_absolute_difference_in_changes_between_members_as_percent_of_their_mean_size": 6.5}, "RPBE-D3 against r²SCAN+rVV10": {"on_each_member's_sign": {"agree": 3, "disagree": 0}, "on_each_pair's_order": {"agree": 3, "disagree": 0}, "mean_difference": 0.453, "mean_absolute_difference_as_percent_of_the_mean_size": 18.2, "mean_absolute_difference_in_changes_between_members_as_percent_of_their_mean_size": 17.7}, "HSE06-D3 against r²SCAN+rVV10": {"on_each_member's_sign": {"agree": 3, "disagree": 0}, "on_each_pair's_order": {"agree": 3, "disagree": 0}, "mean_difference": -0.127, "mean_absolute_difference_as_percent_of_the_mean_size": 5.1, "mean_absolute_difference_in_changes_between_members_as_percent_of_their_mean_size": 2.4}, "ωB97M-V against r²SCAN+rVV10": {"on_each_member's_sign": {"agree": 3, "disagree": 0}, "on_each_pair's_order": {"agree": 2, "disagree": 0, "too_close_to_tell": 1}, "mean_difference": -0.03, "mean_absolute_difference_as_percent_of_the_mean_size": 2.8, "mean_absolute_difference_in_changes_between_members_as_percent_of_their_mean_size": 12.1}}}]}